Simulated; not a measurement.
{"formula": "Rb5Au4", "space_group": "P2_1/c", "property": "plasma frequency and Fermi velocity", "method": {"name": "r²SCAN", "program": "The DFT code and BoltzTraP2 26.3.1", "known_error": "In our tests on 28 metals, its plasma frequencies missed the measured ones by 13% in the median and were mostly too high, most of all in the magnets Fe and FeSn, at 1.7 and 2.6 times the measured."}, "notes": ["BoltzTraP2 interpolated the bands from 246 irreducible k-points. The sums over the Fermi surface are at 300 K, without spin–orbit coupling. The plasma frequency is Drude's, unscreened. All electrons are taken to have one mean free path λ, which isn't calculated. Correlations that make electrons heavier are left out."], "values": {"plasma_frequency_eV": 1.44, "rms_fermi_velocity_1e5_m_per_s": 2.5, "resistivity_times_mean_free_path_1e-16_ohm_m2": 63.6, "lowest_plasma_frequency_eV": 1.11, "highest_plasma_frequency_eV": 1.72, "resistivity_times_mean_free_path_along_best_axis_1e-16_ohm_m2": 47.4, "resistivity_times_mean_free_path_along_worst_axis_1e-16_ohm_m2": 99.2}, "structure": {"cell": {"a": 9.093, "b": 9.076, "c": 8.807, "beta": 106.63}, "sites": [["Rb", "2a", 0, 0, 0], ["Rb", "4e", 0.2573, 0.1771, 0.7481], ["Rb", "4e", 0.3039, 0.6803, 0.9207], ["Au", "4e", 0.0063, 0.6141, 0.114], ["Au", "4e", 0.4212, 0.0267, 0.1173]], "relaxed_in": "r²SCAN", "starting_structure": "a guess, made by putting other elements into another crystal's structure, and relaxing or resizing it with learned potentials"}, "ground_state": {"method": "r²SCAN", "program": "dft", "energy_above_hull_meV_per_atom": 0, "magnetic_order": "none"}, "notes_on_the_results": {"notes": ["The plasma frequency is 1.72 eV at 8° from a, 1.43 along b and 1.11 at 8° from the normal to the ab plane, with a root mean square of 1.44. On their own k-mesh, these sums have 0.49 states per eV and atom at the Fermi level.", "The resistivity times λ is 47.4 × 10⁻¹⁶ Ω m² at 7° from the normal to the bc plane, 62.6 along b and 99.2 at 7° from c, with a harmonic mean of 63.6."]}, "run_times": {"this_property": ["r²SCAN single point with band energies, 5 runs (18 atoms, 72 k-points): from 28 s (bands at 40 k-points) to 3.0 min (bands at 320 k-points) on 16 vCPUs (Intel Xeon), summing to 7.1 min.", "BoltzTraP2, band interpolation and Boltzmann transport, 3 runs (18 atoms, 4 bands): from 2 s (40 irreducible k-points) to 3 s (246 irreducible k-points) on 4 vCPUs (AMD EPYC), summing to 7 s.", "Together these used 1.9 vCPU-hours."]}}